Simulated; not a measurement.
{"formula": "YCuSbO", "space_group": "P4/nmm", "property": "orbital make-up of the electronic states", "method": {"name": "r²SCAN, with Löwdin's projections of the states", "program": "our DFT code", "known_error": "In our tests on 61 crystals, our DFT code and VASP agreed within 0.05 eV on a centre and 1 point on a share nine times in ten, but another choice of orbitals often changes a share by 10 to 60% of itself, and typically moves a centre by 0.1 eV, or by 0.3 for an early metal's d and 0.7 for a metal's p."}, "notes": ["Our DFT code projects the states on free atoms' orbitals, made orthogonal by Löwdin's method, and our own script averages over energy, so counts and shares are approximate.", "A shell's centre is the mean energy of the middle 80% of its filled states, over all its element's atoms, and its marks are the means around their 10% and 90% points. Its count includes its share of the bonds, so a formally empty shell has one too.", "What a shell has below the lowest energy that is counted, as in the 2s bands of N, O and F, is left out, so its count can be short.", "Energies are from the Fermi level, and states are counted down to −12 eV, or −17 for Sb 5s. A shell may have gaps between its marks, so its centre is a mean and needn't be a level. Weight in a distant band can pull a mark far out, and the centre too.", "Densities of states are of both spins, and are converged to about 5%, except beside narrow peaks and in dips. Those at the Fermi level are averaged over about 0.1 eV, so beside a steep edge they take in its tail.", "The rest of the states lies in shells that aren't named, such as most elements' outer s, or in no orbital, as between the atoms. Most metals' empty p shells aren't projected on, so their neighbours' counts and shares take in part of that weight.", "The d shell of Y is wide enough to take in part of the neighbours' states, so its weight in the filled states and at the Fermi level can be too high.", "These states are calculated without spin–orbit coupling, which would split Sb 5p."], "structure": {"origin_choice": 2, "cell": {"a": 3.863, "c": 9.99}, "sites": [["Y", "2c", 0.25, 0.25, 0.3891], ["Cu", "2a", 0.75, 0.25, 0], ["Sb", "2c", 0.25, 0.25, 0.8223], ["O", "2b", 0.75, 0.25, 0.5]], "relaxed_in": "r²SCAN", "starting_structure": "a guess, made by putting other elements into a structure that a learned potential had relaxed, and scaling its cell"}, "values": {"filled_shells": {"Y 4d": {"electrons_per_atom": 1.4, "centre_eV": -4.62, "lower_mark_eV": -6.9, "upper_mark_eV": -1.5}, "Cu 3d": {"electrons_per_atom": 9.8, "centre_eV": -2.9, "lower_mark_eV": -3.9, "upper_mark_eV": -1.7}, "Sb 5s": {"electrons_per_atom": 1.7, "centre_eV": -9.47, "lower_mark_eV": -10.5, "upper_mark_eV": -5.1}, "Sb 5p": {"electrons_per_atom": 4.0, "centre_eV": -2.71, "lower_mark_eV": -5.1, "upper_mark_eV": -0.6}, "O 2p": {"electrons_per_atom": 4.9, "centre_eV": -4.66, "lower_mark_eV": -5.7, "upper_mark_eV": -3.4}}, "states_at_the_fermi_level_per_eV_per_atom": 0.19, "mean_states_per_eV_per_atom_in_ranges_from_the_fermi_level": {"−1.5 to 0 eV": 0.46, "−0.3 to 0 eV": 0.2, "0 to 0.3 eV": 0.18, "0 to 1.5 eV": 0.16}, "shares_at_the_fermi_level_percent": {"Sb 5p": 61, "Cu 3d": 19, "Y 4d": 8, "Sb 5s": 3, "O 2p": 2, "the rest": 7}, "states_at_the_fermi_level_per_eV_per_atom_of_its_element": {"Y 4d": 0.063, "Cu 3d": 0.14, "Sb 5s": 0.026, "Sb 5p": 0.47, "O 2p": 0.012}}, "ground_state": {"method": "r²SCAN", "program": "our DFT code", "energy_above_hull_meV_per_atom": 31, "magnetic_order": "none"}, "notes_on_the_results": {"notes": ["Within 1.5 eV of the Fermi level the density of states, per eV and atom and averaged over about 0.1 eV, is highest (0.76) at −1.20 eV. It stays above half of that from −1.43 to −0.53 eV. Within 1.5 eV of the Fermi level it is lowest (0.10) at the upper end of that range."]}, "run_times": {"this_property": ["Our DFT code, r²SCAN single point with density of states (8 atoms, 324 k-points, 2,023-point k-mesh for the density of states): 12 s on 16 vCPUs (Intel Xeon)."]}}